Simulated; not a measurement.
{"formula": "Fr2CuVS4", "space_group": "Fddd", "property": "orbital make-up of the electronic states", "method": {"name": "r²SCAN+rVV10, with Löwdin's projections of the states", "program": "our DFT code", "known_error": "In our tests on 61 crystals, our DFT code and VASP agreed within 0.05 eV on a centre and 1 point on a share nine times in ten, but another choice of orbitals often changes a share by 10 to 60% of itself, and typically moves a centre by 0.1 eV, or by 0.3 for an early metal's d and 0.7 for a metal's p."}, "notes": ["Our DFT code projects the states on free atoms' orbitals, made orthogonal by Löwdin's method, and our own script averages over energy, so counts and shares are approximate.", "A shell's centre is the mean energy of the middle 80% of its filled states, over all its element's atoms, and its marks are the means around their 10% and 90% points. Its count includes its share of the bonds, so a formally empty shell has one too.", "Energies are from the valence-band top, and states are counted down to −12 eV, or −17 for V 3d and S 3p. A shell may have gaps between its marks, so its centre is a mean and needn't be a level. Weight in a distant band can pull a mark far out, and the centre too.", "The shares of the highest filled and the lowest empty state are means over any states that are degenerate with them. Those within 0.3 eV can differ, since a flatter band nearby can outweigh that state.", "The rest of the states lies in shells that aren't named, such as most elements' outer s, or in no orbital, as between the atoms. Most metals' empty p shells aren't projected on, so their neighbours' counts and shares take in part of that weight.", "The values leave out spin–orbit coupling.", "The remaining notes are on the crystal's structure and ground state.", "Nearly all the compounds of Fr from which the hull is built are copies of like elements' compounds, so a missing competing phase is likelier than usual.", "r²SCAN+rVV10 puts Cu's and Ag's filled d levels too high, so such a compound's gap is typically 0.6 to 1.1 eV too narrow, and can close."], "values": {"filled_shells": {"Cu 3d": {"electrons_per_atom": 9.6, "centre_eV": -2.29, "lower_mark_eV": -3.6, "upper_mark_eV": -0.6}, "V 3d": {"electrons_per_atom": 3.8, "centre_eV": -2.81, "lower_mark_eV": null, "upper_mark_eV": -1.3}, "S 3p": {"electrons_per_atom": 4.8, "centre_eV": -2.62, "lower_mark_eV": -4.2, "upper_mark_eV": -0.6}}, "shares_within_0.3_eV_of_the_valence_band_top_percent": {"S 3p": 67, "Cu 3d": 28, "V 3d": 2, "the rest": 3}, "shares_within_0.3_eV_of_the_conduction_band_bottom_percent": {"V 3d": 68, "S 3p": 22, "Cu 3d": 3, "the rest": 8}, "shares_of_the_highest_filled_state_percent": {"S 3p": 71, "Cu 3d": 25, "V 3d": 2, "the rest": 2}, "shares_of_the_lowest_empty_state_percent": {"V 3d": 69, "S 3p": 16, "Cu 3d": 2, "the rest": 13}}, "structure": {"origin_choice": 2, "cell": {"a": 5.434, "b": 14.225, "c": 24.41}, "sites": [["Fr", "16g", 0.125, 0.125, 0.3008], ["Cu", "8a", 0.125, 0.125, 0.125], ["V", "8b", 0.125, 0.125, 0.625], ["S", "32h", 0.1074, 0.2864, 0.8246]], "relaxed_in": "r²SCAN+rVV10", "starting_structure": "a guess, made by putting other elements into another crystal's structure, with its cell estimated from like compounds, by learned potentials and a fit to DFT's volumes"}, "ground_state": {"method": "r²SCAN+rVV10", "program": "our DFT code", "energy_above_hull_meV_per_atom": 0, "magnetic_order": "none"}, "notes_on_the_results": {"notes": ["Part of V 3d lies far down, among the s bands, which pull its lower mark down to −6.3 eV, so that isn't given as a value."]}, "run_times": {"this_property": ["Our DFT code, r²SCAN+rVV10 single point with density of states (16 atoms, 5×5×5 k-mesh, 11×11×11 k-mesh for the density of states): 1.8 min on 16 vCPUs (Intel Xeon)."]}}